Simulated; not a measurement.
{"series": "Solutes and the host's own atoms diffusing along the Σ5 (210)[001] symmetric tilt boundary of Cu (fcc)", "what_changes": "the moving element", "about": "These values are gathered from the members' own records, and the series may have further members that aren't given here. A pair of members is compared in the methods that have both. The methods disagree on it if two put it in opposite orders, each by more than any stated margin, and it's otherwise too close to tell if one is within that margin. Signs are counted likewise. A percentage is null where the mean size is within the margin. Agreement between methods doesn't show that they're right.", "quantities": [{"quantity": "activation energy in the easiest direction, in eV", "methods_and_checks": [{"for": ["H", "Li", "Be", "B", "C", "N", "O", "F", "Na", "Mg", "Al", "Si", "P", "S", "Cl", "Ar", "Ca", "Sc", "Ti", "V", "Ni", "Cu's own atoms", "Zn", "Ga", "Ge", "As", "Se", "Br", "Y", "Zr", "Nb", "Mo", "Ru", "Rh", "Pd", "Ag", "Cd", "In", "Sb", "Te", "La", "Hf", "Ta", "W", "Re", "Ir", "Pt", "Au", "Pb", "Bi"], "about": "r²SCAN forms and saddles in the DFT code, from a learned potential's search, with the other methods as single points on those structures, scaled to their own lattices. They're at 0 K, with one defect in a small periodic cell. Each activation energy counts from the lowest state in its own cell, so a boundary that binds the mover can have a higher one than the crystal and still carry more. H, B, C, N and O were made to travel only as interstitials. This sort missed its lab check, of activation energies in metals. Differences between guests in one metal were off by 0.41 eV, or 148% of their measured size. Differences between metals' self-diffusion were off by 0.50 eV, or 54% of their measured size. Most guests' measurements are of the triple product, which includes segregation, and were compared with the route's top over the guest in the perfect crystal. The median of three of our higher-energy boundaries stood for a polycrystal. Each was taken in its easiest direction, though a real polycrystal needs the harder ones too."}, {"for": ["Cr", "Mn", "Fe", "Co"], "about": "r²SCAN forms and saddles in the DFT code, from a learned potential's search, with the other methods as single points on those structures, scaled to their own lattices. They're at 0 K, with one defect in a small periodic cell. Each activation energy counts from the lowest state in its own cell, so a boundary that binds the mover can have a higher one than the crystal and still carry more. H, B, C, N and O were made to travel only as interstitials. This sort missed its lab check, of activation energies in metals. Differences between guests in one metal were off by 0.41 eV, or 148% of their measured size. Differences between metals' self-diffusion were off by 0.50 eV, or 54% of their measured size. Most guests' measurements are of the triple product, which includes segregation, and were compared with the route's top over the guest in the perfect crystal. The median of three of our higher-energy boundaries stood for a polycrystal. Each was taken in its easiest direction, though a real polycrystal needs the harder ones too."}], "members": [{"member": "H", "r²SCAN": 0.17, "PBEsol": 0.23, "RPBE": 0.15}, {"member": "Li", "r²SCAN": 0.9, "PBEsol": 0.86, "RPBE": 0.75}, {"member": "Be", "r²SCAN": 0.94, "PBEsol": 0.92, "RPBE": 0.84}, {"member": "B", "r²SCAN": 1.02, "PBEsol": 1.07, "RPBE": 0.83}, {"member": "C", "r²SCAN": 0.6, "PBEsol": 0.65, "RPBE": 0.46}, {"member": "N", "r²SCAN": 0.46, "PBEsol": 0.44, "RPBE": 0.39}, {"member": "O", "r²SCAN": 0.34, "PBEsol": 0.36, "RPBE": 0.29}, {"member": "F", "r²SCAN": 0.35, "PBEsol": 0.37, "RPBE": 0.34}, {"member": "Na", "r²SCAN": 1.56, "PBEsol": 1.66, "RPBE": 1.35}, {"member": "Mg", "r²SCAN": 1.33, "PBEsol": 1.39, "RPBE": 1.13}, {"member": "Al", "r²SCAN": 0.9, "PBEsol": 0.88, "RPBE": 0.68}, {"member": "Si", "r²SCAN": 0.87, "PBEsol": 0.84, "RPBE": 0.74}, {"member": "P", "r²SCAN": 0.91, "PBEsol": 0.89, "RPBE": 0.79}, {"member": "S", "r²SCAN": 0.82, "PBEsol": 0.81, "RPBE": 0.64}, {"member": "Cl", "r²SCAN": 0.97, "PBEsol": 0.84, "RPBE": 0.84}, {"member": "Ar", "note": "For Ar in place of Cu, with one Cu vacancy, at the boundary: its highest hop along [001] moves 6 atoms at once, by 9.2 Å in all, in a cell only 8.8 Å wide, so its barrier may depend on that width.", "r²SCAN": 1.71, "PBEsol": 1.67, "RPBE": 1.53}, {"member": "Ca", "r²SCAN": 2.21, "PBEsol": 2.21, "RPBE": 1.9}, {"member": "Sc", "note": "For Sc in place of Cu, with one Cu vacancy, at the boundary: in this narrow cell it can travel through its periodic image, by a closed row of displaced atoms or by leaving a part of itself behind, which is no lone defect's route. Such forms, and the hops whose proposed paths do so, were set aside. ", "r²SCAN": 1.55, "PBEsol": 1.65, "RPBE": 1.34}, {"member": "Ti", "r²SCAN": 1.03, "PBEsol": 1.02, "RPBE": 0.85}, {"member": "V", "r²SCAN": 1.03, "PBEsol": 0.96, "RPBE": 0.84}, {"member": "Cr", "r²SCAN": 1.14, "PBEsol": 1.07, "RPBE": 0.92}, {"member": "Mn", "note": "For Mn in place of Cu, with one Cu vacancy, at the boundary: at its highest point along [001] the two sides have sheared by 0.4 Å, which one defect couldn't do to a wide boundary, so that barrier may depend on the cell's width.", "r²SCAN": 1.12, "PBEsol": 1.01, "RPBE": 0.87}, {"member": "Fe", "note": "For Fe in place of Cu, with one Cu vacancy, at the boundary: its highest hop along [001] moves 6 atoms at once, by 6.9 Å in all, in a cell only 8.8 Å wide, so its barrier may depend on that width.", "r²SCAN": 0.86, "PBEsol": 0.86, "RPBE": 0.7}, {"member": "Co", "r²SCAN": 0.85, "PBEsol": 0.97, "RPBE": 0.78}, {"member": "Ni", "note": "For Ni in place of Cu, with one Cu vacancy, at the boundary: its highest hop along [001] moves 6 atoms at once, by 7.0 Å in all, in a cell only 8.8 Å wide, so its barrier may depend on that width.", "r²SCAN": 0.95, "PBEsol": 0.93, "RPBE": 0.78}, {"member": "Cu's own atoms", "r²SCAN": 0.77, "PBEsol": 0.75, "RPBE": 0.61}, {"member": "Zn", "note": "For Zn in place of Cu, with one Cu vacancy, at the boundary: its highest hop along [001] moves 6 atoms at once, by 6.9 Å in all, in a cell only 8.8 Å wide, so its barrier may depend on that width.", "r²SCAN": 0.85, "PBEsol": 0.83, "RPBE": 0.7}, {"member": "Ga", "r²SCAN": 0.84, "PBEsol": 0.81, "RPBE": 0.67}, {"member": "Ge", "r²SCAN": 0.92, "PBEsol": 0.94, "RPBE": 0.8}, {"member": "As", "r²SCAN": 0.97, "PBEsol": 0.94, "RPBE": 0.82}, {"member": "Se", "note": "For Se in place of Cu, with one Cu vacancy, at the boundary: its highest hop along [001] moves 7 atoms at once, by 8.4 Å in all, in a cell only 8.8 Å wide, so its barrier may depend on that width.", "r²SCAN": 1.05, "PBEsol": 1.01, "RPBE": 0.86}, {"member": "Br", "note": "For Br in place of Cu, with one Cu vacancy, at the boundary: its highest hop along [001] moves 4 atoms at once, by 7.6 Å in all, in a cell only 8.8 Å wide, so its barrier may depend on that width. For Br as an interstitial, or on a site beside an interstitial Cu atom, at the boundary: in this narrow cell it can travel through its periodic image, by a closed row of displaced atoms or by leaving a part of itself behind, which is no lone defect's route. Such forms, and the hops whose proposed paths do so, were set aside. ", "r²SCAN": 1.27, "PBEsol": 1.17, "RPBE": 1.09}, {"member": "Y", "note": "For Y in place of Cu, with one Cu vacancy, at the boundary: in this narrow cell it can travel through its periodic image, by a closed row of displaced atoms or by leaving a part of itself behind, which is no lone defect's route. Such forms, and the hops whose proposed paths do so, were set aside. For Y in place of Cu, with one Cu vacancy, at the boundary: its highest hop along [001] moves 4 atoms at once, by 9.6 Å in all, in a cell only 8.8 Å wide, so its barrier may depend on that width.", "r²SCAN": 1.67, "PBEsol": 1.79, "RPBE": 1.46}, {"member": "Zr", "r²SCAN": 1.67, "PBEsol": 1.77, "RPBE": 1.43}, {"member": "Nb", "r²SCAN": 1.19, "PBEsol": 1.2, "RPBE": 0.94}, {"member": "Mo", "note": "For Mo as an interstitial, or on a site beside an interstitial Cu atom, at the boundary: at its highest point in either direction the two sides have sheared by 0.4 Å, which one defect couldn't do to a wide boundary, so that barrier may depend on the cell's width.", "r²SCAN": 1.1, "PBEsol": 1.06, "RPBE": 0.86}, {"member": "Ru", "r²SCAN": 1.08, "PBEsol": 1.07, "RPBE": 0.86}, {"member": "Rh", "note": "For Rh in place of Cu, with one Cu vacancy, at the boundary: its highest hop along [001] moves 7 atoms at once, by 7.6 Å in all, in a cell only 8.8 Å wide, so its barrier may depend on that width.", "r²SCAN": 1.11, "PBEsol": 1.1, "RPBE": 0.89}, {"member": "Pd", "note": "For Pd in place of Cu, with one Cu vacancy, at the boundary: at its highest point along [001] the two sides have sheared by 0.4 Å, which one defect couldn't do to a wide boundary, so that barrier may depend on the cell's width.", "r²SCAN": 1.21, "PBEsol": 1.19, "RPBE": 0.96}, {"member": "Ag", "r²SCAN": 1.22, "PBEsol": 1.26, "RPBE": 1.02}, {"member": "Cd", "note": "For Cd in place of Cu, with one Cu vacancy, at the boundary: its highest hop along [001] moves 4 atoms at once, by 7.5 Å in all, in a cell only 8.8 Å wide, so its barrier may depend on that width. For Cd as an interstitial, or on a site beside an interstitial Cu atom, at the boundary: in this narrow cell it can travel through its periodic image, by a closed row of displaced atoms or by leaving a part of itself behind, which is no lone defect's route. Such forms, and the hops whose proposed paths do so, were set aside. ", "r²SCAN": 1.34, "PBEsol": 1.32, "RPBE": 1.15}, {"member": "In", "note": "For In in place of Cu, with one Cu vacancy, at the boundary: its highest hop along [001] moves 4 atoms at once, by 7.2 Å in all, in a cell only 8.8 Å wide, so its barrier may depend on that width.", "r²SCAN": 1.38, "PBEsol": 1.41, "RPBE": 1.18}, {"member": "Sb", "note": "For Sb in place of Cu, with one Cu vacancy, at the boundary: in this narrow cell it can travel through its periodic image, by a closed row of displaced atoms or by leaving a part of itself behind, which is no lone defect's route. Such forms, and the hops whose proposed paths do so, were set aside. ", "r²SCAN": 1.15, "PBEsol": 1.25, "RPBE": 0.97}, {"member": "Te", "note": "For Te in place of Cu, with one Cu vacancy, at the boundary: its highest hop along [001] moves 4 atoms at once, by 7.3 Å in all, in a cell only 8.8 Å wide, so its barrier may depend on that width.", "r²SCAN": 1.22, "PBEsol": 1.22, "RPBE": 1.02}, {"member": "La", "note": "For La on a site, at the boundary: the host can rebuild around it into a structure that is 0.26 eV lower in r²SCAN, at the relaxations' settings. That was set aside, so its forms here are only metastable. For La in place of Cu, with one Cu vacancy, at the boundary: in this narrow cell it can travel through its periodic image, by a closed row of displaced atoms or by leaving a part of itself behind, which is no lone defect's route. Such forms, and the hops whose proposed paths do so, were set aside. For La in place of Cu, with one Cu vacancy, at the boundary: its highest hop along [001] moves 5 atoms at once, by 7.4 Å in all, in a cell only 8.8 Å wide, so its barrier may depend on that width.", "r²SCAN": 1.56, "PBEsol": 1.49, "RPBE": 1.23}, {"member": "Hf", "note": "For Hf in place of Cu, with one Cu vacancy, at the boundary: in this narrow cell it can travel through its periodic image, by a closed row of displaced atoms or by leaving a part of itself behind, which is no lone defect's route. Such forms, and the hops whose proposed paths do so, were set aside. ", "r²SCAN": 1.67, "PBEsol": 1.76, "RPBE": 1.43}, {"member": "Ta", "note": "For Ta in place of Cu, with one Cu vacancy, at the boundary: its highest hop along [001] moves 4 atoms at once, by 7.1 Å in all, in a cell only 8.8 Å wide, so its barrier may depend on that width.", "r²SCAN": 1.19, "PBEsol": 1.19, "RPBE": 0.98}, {"member": "W", "r²SCAN": 1.08, "PBEsol": 1.08, "RPBE": 0.86}, {"member": "Re", "r²SCAN": 1.07, "PBEsol": 1.07, "RPBE": 0.84}, {"member": "Ir", "note": "For Ir in place of Cu, with one Cu vacancy, at the boundary: its highest hop along [001] moves 7 atoms at once, by 7.8 Å in all, in a cell only 8.8 Å wide, so its barrier may depend on that width.", "r²SCAN": 1.16, "PBEsol": 1.15, "RPBE": 0.91}, {"member": "Pt", "r²SCAN": 1.27, "PBEsol": 1.27, "RPBE": 0.98}, {"member": "Au", "r²SCAN": 1.3, "PBEsol": 1.34, "RPBE": 1.06}, {"member": "Pb", "note": "For Pb in place of Cu, with one Cu vacancy, at the boundary: its highest hop along [001] moves 5 atoms at once, by 8.9 Å in all, in a cell only 8.8 Å wide, so its barrier may depend on that width.", "r²SCAN": 1.53, "PBEsol": 1.64, "RPBE": 1.36}, {"member": "Bi", "r²SCAN": 1.51, "PBEsol": 1.63, "RPBE": 1.33}], "agreement": {"margin": 0.05, "PBEsol against r²SCAN": {"on_each_member's_sign": {"agree": 54, "disagree": 0}, "on_each_pair's_order": {"agree": 1238, "disagree": 5, "too_close_to_tell": 188}, "mean_difference": 0.00611, "mean_absolute_difference_as_percent_of_the_mean_size": 4.0, "mean_absolute_difference_in_changes_between_members_as_percent_of_their_mean_size": 16.1}, "RPBE against r²SCAN": {"on_each_member's_sign": {"agree": 54, "disagree": 0}, "on_each_pair's_order": {"agree": 1216, "disagree": 0, "too_close_to_tell": 215}, "mean_difference": -0.184, "mean_absolute_difference_as_percent_of_the_mean_size": 16.6, "mean_absolute_difference_in_changes_between_members_as_percent_of_their_mean_size": 17.3}}}, {"quantity": "segregation energy of the lowest state, in eV (negative where it's bound)", "methods_and_checks": [{"for": ["H", "Li", "Be", "B", "C", "N", "O", "F", "Na", "Mg", "Al", "Si", "P", "S", "Cl", "Ar", "Ca", "Sc", "Ti", "V", "Ni", "Zn", "Ga", "Ge", "As", "Se", "Br", "Y", "Zr", "Nb", "Mo", "Ru", "Rh", "Pd", "Ag", "Cd", "In", "Sb", "Te", "La", "Hf", "Ta", "W", "Re", "Ir", "Pt", "Au", "Pb", "Bi"], "about": "r²SCAN forms and saddles in the DFT code, from a learned potential's search, with the other methods as single points on those structures, scaled to their own lattices. They're at 0 K, with one defect in a small periodic cell. Each activation energy counts from the lowest state in its own cell, so a boundary that binds the mover can have a higher one than the crystal and still carry more. H, B, C, N and O were made to travel only as interstitials. This sort missed its lab check, of activation energies in metals. Differences between guests in one metal were off by 0.41 eV, or 148% of their measured size. Differences between metals' self-diffusion were off by 0.50 eV, or 54% of their measured size. Most guests' measurements are of the triple product, which includes segregation, and were compared with the route's top over the guest in the perfect crystal. The median of three of our higher-energy boundaries stood for a polycrystal. Each was taken in its easiest direction, though a real polycrystal needs the harder ones too."}, {"for": ["Cr", "Mn", "Fe", "Co"], "about": "r²SCAN forms and saddles in the DFT code, from a learned potential's search, with the other methods as single points on those structures, scaled to their own lattices. They're at 0 K, with one defect in a small periodic cell. Each activation energy counts from the lowest state in its own cell, so a boundary that binds the mover can have a higher one than the crystal and still carry more. H, B, C, N and O were made to travel only as interstitials. This sort missed its lab check, of activation energies in metals. Differences between guests in one metal were off by 0.41 eV, or 148% of their measured size. Differences between metals' self-diffusion were off by 0.50 eV, or 54% of their measured size. Most guests' measurements are of the triple product, which includes segregation, and were compared with the route's top over the guest in the perfect crystal. The median of three of our higher-energy boundaries stood for a polycrystal. Each was taken in its easiest direction, though a real polycrystal needs the harder ones too."}], "members": [{"member": "H", "r²SCAN": -0.28, "PBEsol": -0.26, "RPBE": -0.22}, {"member": "Li", "r²SCAN": -0.25, "PBEsol": -0.23, "RPBE": -0.22}, {"member": "Be", "r²SCAN": -0.5, "PBEsol": -0.53, "RPBE": -0.5}, {"member": "B", "r²SCAN": -1.61, "PBEsol": -1.68, "RPBE": -1.25}, {"member": "C", "r²SCAN": -0.82, "PBEsol": -0.86, "RPBE": -0.53}, {"member": "N", "r²SCAN": -0.78, "PBEsol": -0.75, "RPBE": -0.62}, {"member": "O", "r²SCAN": -1.14, "PBEsol": -1.17, "RPBE": -0.99}, {"member": "F", "r²SCAN": -1.12, "PBEsol": -1.05, "RPBE": -0.97}, {"member": "Na", "r²SCAN": -1.43, "PBEsol": -1.42, "RPBE": -1.35}, {"member": "Mg", "r²SCAN": -0.7, "PBEsol": -0.76, "RPBE": -0.6}, {"member": "Al", "r²SCAN": -0.16, "PBEsol": -0.2, "RPBE": -0.09}, {"member": "Si", "r²SCAN": -0.38, "PBEsol": -0.38, "RPBE": -0.35}, {"member": "P", "r²SCAN": -0.9, "PBEsol": -0.85, "RPBE": -0.79}, {"member": "S", "r²SCAN": -1.15, "PBEsol": -1.07, "RPBE": -0.97}, {"member": "Cl", "r²SCAN": -1.37, "PBEsol": -1.15, "RPBE": -1.2}, {"member": "Ar", "note": "For Ar in place of Cu, with one Cu vacancy, at the boundary: its highest hop along [001] moves 6 atoms at once, by 9.2 Å in all, in a cell only 8.8 Å wide, so its barrier may depend on that width.", "r²SCAN": -2.55, "PBEsol": -2.33, "RPBE": -2.35}, {"member": "Ca", "r²SCAN": -2.47, "PBEsol": -2.41, "RPBE": -2.19}, {"member": "Sc", "note": "For Sc in place of Cu, with one Cu vacancy, at the boundary: in this narrow cell it can travel through its periodic image, by a closed row of displaced atoms or by leaving a part of itself behind, which is no lone defect's route. Such forms, and the hops whose proposed paths do so, were set aside. ", "r²SCAN": -1.28, "PBEsol": -1.28, "RPBE": -1.05}, {"member": "Ti", "r²SCAN": -0.39, "PBEsol": -0.4, "RPBE": -0.29}, {"member": "V", "r²SCAN": -0.28, "PBEsol": -0.18, "RPBE": -0.17}, {"member": "Cr", "r²SCAN": -0.34, "PBEsol": -0.21, "RPBE": -0.22}, {"member": "Mn", "note": "For Mn in place of Cu, with one Cu vacancy, at the boundary: at its highest point along [001] the two sides have sheared by 0.4 Å, which one defect couldn't do to a wide boundary, so that barrier may depend on the cell's width.", "r²SCAN": -0.3, "PBEsol": -0.17, "RPBE": -0.18}, {"member": "Fe", "note": "For Fe in place of Cu, with one Cu vacancy, at the boundary: its highest hop along [001] moves 6 atoms at once, by 6.9 Å in all, in a cell only 8.8 Å wide, so its barrier may depend on that width.", "r²SCAN": -0.08, "PBEsol": -0.03, "RPBE": -0.02}, {"member": "Co", "r²SCAN": -0.01, "PBEsol": 0.01, "RPBE": 0.0}, {"member": "Ni", "note": "For Ni in place of Cu, with one Cu vacancy, at the boundary: its highest hop along [001] moves 6 atoms at once, by 7.0 Å in all, in a cell only 8.8 Å wide, so its barrier may depend on that width.", "r²SCAN": 0.0, "PBEsol": 0.01, "RPBE": 0.0}, {"member": "Zn", "note": "For Zn in place of Cu, with one Cu vacancy, at the boundary: its highest hop along [001] moves 6 atoms at once, by 6.9 Å in all, in a cell only 8.8 Å wide, so its barrier may depend on that width.", "r²SCAN": -0.16, "PBEsol": -0.17, "RPBE": -0.15}, {"member": "Ga", "r²SCAN": -0.2, "PBEsol": -0.22, "RPBE": -0.16}, {"member": "Ge", "r²SCAN": -0.42, "PBEsol": -0.41, "RPBE": -0.35}, {"member": "As", "r²SCAN": -0.7, "PBEsol": -0.65, "RPBE": -0.57}, {"member": "Se", "note": "For Se in place of Cu, with one Cu vacancy, at the boundary: its highest hop along [001] moves 7 atoms at once, by 8.4 Å in all, in a cell only 8.8 Å wide, so its barrier may depend on that width.", "r²SCAN": -0.95, "PBEsol": -0.85, "RPBE": -0.77}, {"member": "Br", "note": "For Br in place of Cu, with one Cu vacancy, at the boundary: its highest hop along [001] moves 4 atoms at once, by 7.6 Å in all, in a cell only 8.8 Å wide, so its barrier may depend on that width. For Br as an interstitial, or on a site beside an interstitial Cu atom, at the boundary: in this narrow cell it can travel through its periodic image, by a closed row of displaced atoms or by leaving a part of itself behind, which is no lone defect's route. Such forms, and the hops whose proposed paths do so, were set aside. ", "r²SCAN": -1.67, "PBEsol": -1.45, "RPBE": -1.44}, {"member": "Y", "note": "For Y in place of Cu, with one Cu vacancy, at the boundary: in this narrow cell it can travel through its periodic image, by a closed row of displaced atoms or by leaving a part of itself behind, which is no lone defect's route. Such forms, and the hops whose proposed paths do so, were set aside. For Y in place of Cu, with one Cu vacancy, at the boundary: its highest hop along [001] moves 4 atoms at once, by 9.6 Å in all, in a cell only 8.8 Å wide, so its barrier may depend on that width.", "r²SCAN": -2.55, "PBEsol": -2.5, "RPBE": -2.13}, {"member": "Zr", "r²SCAN": -1.5, "PBEsol": -1.5, "RPBE": -1.14}, {"member": "Nb", "r²SCAN": -0.71, "PBEsol": -0.72, "RPBE": -0.47}, {"member": "Mo", "note": "For Mo as an interstitial, or on a site beside an interstitial Cu atom, at the boundary: at its highest point in either direction the two sides have sheared by 0.4 Å, which one defect couldn't do to a wide boundary, so that barrier may depend on the cell's width.", "r²SCAN": -0.39, "PBEsol": -0.35, "RPBE": -0.2}, {"member": "Ru", "r²SCAN": -0.08, "PBEsol": -0.07, "RPBE": 0.03}, {"member": "Rh", "note": "For Rh in place of Cu, with one Cu vacancy, at the boundary: its highest hop along [001] moves 7 atoms at once, by 7.6 Å in all, in a cell only 8.8 Å wide, so its barrier may depend on that width.", "r²SCAN": -0.15, "PBEsol": -0.13, "RPBE": -0.05}, {"member": "Pd", "note": "For Pd in place of Cu, with one Cu vacancy, at the boundary: at its highest point along [001] the two sides have sheared by 0.4 Å, which one defect couldn't do to a wide boundary, so that barrier may depend on the cell's width.", "r²SCAN": -0.34, "PBEsol": -0.32, "RPBE": -0.25}, {"member": "Ag", "r²SCAN": -0.59, "PBEsol": -0.56, "RPBE": -0.49}, {"member": "Cd", "note": "For Cd in place of Cu, with one Cu vacancy, at the boundary: its highest hop along [001] moves 4 atoms at once, by 7.5 Å in all, in a cell only 8.8 Å wide, so its barrier may depend on that width. For Cd as an interstitial, or on a site beside an interstitial Cu atom, at the boundary: in this narrow cell it can travel through its periodic image, by a closed row of displaced atoms or by leaving a part of itself behind, which is no lone defect's route. Such forms, and the hops whose proposed paths do so, were set aside. ", "r²SCAN": -0.85, "PBEsol": -0.84, "RPBE": -0.75}, {"member": "In", "note": "For In in place of Cu, with one Cu vacancy, at the boundary: its highest hop along [001] moves 4 atoms at once, by 7.2 Å in all, in a cell only 8.8 Å wide, so its barrier may depend on that width.", "r²SCAN": -0.91, "PBEsol": -0.95, "RPBE": -0.8}, {"member": "Sb", "note": "For Sb in place of Cu, with one Cu vacancy, at the boundary: in this narrow cell it can travel through its periodic image, by a closed row of displaced atoms or by leaving a part of itself behind, which is no lone defect's route. Such forms, and the hops whose proposed paths do so, were set aside. ", "r²SCAN": -0.97, "PBEsol": -1.03, "RPBE": -0.83}, {"member": "Te", "note": "For Te in place of Cu, with one Cu vacancy, at the boundary: its highest hop along [001] moves 4 atoms at once, by 7.3 Å in all, in a cell only 8.8 Å wide, so its barrier may depend on that width.", "r²SCAN": -1.32, "PBEsol": -1.29, "RPBE": -1.1}, {"member": "La", "note": "For La on a site, at the boundary: the host can rebuild around it into a structure that is 0.26 eV lower in r²SCAN, at the relaxations' settings. That was set aside, so its forms here are only metastable. For La in place of Cu, with one Cu vacancy, at the boundary: in this narrow cell it can travel through its periodic image, by a closed row of displaced atoms or by leaving a part of itself behind, which is no lone defect's route. Such forms, and the hops whose proposed paths do so, were set aside. For La in place of Cu, with one Cu vacancy, at the boundary: its highest hop along [001] moves 5 atoms at once, by 7.4 Å in all, in a cell only 8.8 Å wide, so its barrier may depend on that width.", "r²SCAN": -3.34, "PBEsol": -3.36, "RPBE": -2.88}, {"member": "Hf", "note": "For Hf in place of Cu, with one Cu vacancy, at the boundary: in this narrow cell it can travel through its periodic image, by a closed row of displaced atoms or by leaving a part of itself behind, which is no lone defect's route. Such forms, and the hops whose proposed paths do so, were set aside. ", "r²SCAN": -1.22, "PBEsol": -1.26, "RPBE": -0.94}, {"member": "Ta", "note": "For Ta in place of Cu, with one Cu vacancy, at the boundary: its highest hop along [001] moves 4 atoms at once, by 7.1 Å in all, in a cell only 8.8 Å wide, so its barrier may depend on that width.", "r²SCAN": -0.55, "PBEsol": -0.57, "RPBE": -0.36}, {"member": "W", "r²SCAN": -0.32, "PBEsol": -0.34, "RPBE": -0.16}, {"member": "Re", "r²SCAN": -0.15, "PBEsol": -0.17, "RPBE": 0.0}, {"member": "Ir", "note": "For Ir in place of Cu, with one Cu vacancy, at the boundary: its highest hop along [001] moves 7 atoms at once, by 7.8 Å in all, in a cell only 8.8 Å wide, so its barrier may depend on that width.", "r²SCAN": -0.15, "PBEsol": -0.14, "RPBE": -0.01}, {"member": "Pt", "r²SCAN": -0.35, "PBEsol": -0.33, "RPBE": -0.21}, {"member": "Au", "r²SCAN": -0.61, "PBEsol": -0.58, "RPBE": -0.47}, {"member": "Pb", "note": "For Pb in place of Cu, with one Cu vacancy, at the boundary: its highest hop along [001] moves 5 atoms at once, by 8.9 Å in all, in a cell only 8.8 Å wide, so its barrier may depend on that width.", "r²SCAN": -1.59, "PBEsol": -1.63, "RPBE": -1.44}, {"member": "Bi", "r²SCAN": -1.81, "PBEsol": -1.86, "RPBE": -1.58}], "agreement": {"margin": 0.05, "PBEsol against r²SCAN": {"on_each_member's_sign": {"agree": 50, "disagree": 0, "too_close_to_tell": 3}, "on_each_pair's_order": {"agree": 1262, "disagree": 5, "too_close_to_tell": 111}, "mean_difference": 0.0234, "mean_absolute_difference_as_percent_of_the_mean_size": 5.6, "mean_absolute_difference_in_changes_between_members_as_percent_of_their_mean_size": 8.8}, "RPBE against r²SCAN": {"on_each_member's_sign": {"agree": 46, "disagree": 0, "too_close_to_tell": 7}, "on_each_pair's_order": {"agree": 1242, "disagree": 6, "too_close_to_tell": 130}, "mean_difference": 0.152, "mean_absolute_difference_as_percent_of_the_mean_size": 18.0, "mean_absolute_difference_in_changes_between_members_as_percent_of_their_mean_size": 14.0}}}, {"quantity": "activation energy in the easiest direction less the perfect crystal's, in eV", "methods_and_checks": [{"for": ["H", "Li", "Be", "B", "C", "N", "O", "F", "Na", "Mg", "Al", "Si", "P", "S", "Cl", "Ar", "Ca", "Sc", "Ti", "V", "Ni", "Cu's own atoms", "Zn", "Ga", "Ge", "As", "Se", "Br", "Y", "Zr", "Nb", "Mo", "Ru", "Rh", "Pd", "Ag", "Cd", "In", "Sb", "Te", "La", "Hf", "Ta", "W", "Re", "Ir", "Pt", "Au", "Pb", "Bi"], "about": "r²SCAN forms and saddles in the DFT code, from a learned potential's search, with the other methods as single points on those structures, scaled to their own lattices. They're at 0 K, with one defect in a small periodic cell. Each activation energy counts from the lowest state in its own cell, so a boundary that binds the mover can have a higher one than the crystal and still carry more. H, B, C, N and O were made to travel only as interstitials. This sort missed its lab check, of activation energies in metals. Differences between guests in one metal were off by 0.41 eV, or 148% of their measured size. Differences between metals' self-diffusion were off by 0.50 eV, or 54% of their measured size. Most guests' measurements are of the triple product, which includes segregation, and were compared with the route's top over the guest in the perfect crystal. The median of three of our higher-energy boundaries stood for a polycrystal. Each was taken in its easiest direction, though a real polycrystal needs the harder ones too."}, {"for": ["Cr", "Mn", "Fe", "Co"], "about": "r²SCAN forms and saddles in the DFT code, from a learned potential's search, with the other methods as single points on those structures, scaled to their own lattices. They're at 0 K, with one defect in a small periodic cell. Each activation energy counts from the lowest state in its own cell, so a boundary that binds the mover can have a higher one than the crystal and still carry more. H, B, C, N and O were made to travel only as interstitials. This sort missed its lab check, of activation energies in metals. Differences between guests in one metal were off by 0.41 eV, or 148% of their measured size. Differences between metals' self-diffusion were off by 0.50 eV, or 54% of their measured size. Most guests' measurements are of the triple product, which includes segregation, and were compared with the route's top over the guest in the perfect crystal. The median of three of our higher-energy boundaries stood for a polycrystal. Each was taken in its easiest direction, though a real polycrystal needs the harder ones too."}], "members": [{"member": "H", "r²SCAN": -0.19, "PBEsol": -0.18, "RPBE": -0.16}, {"member": "Li", "r²SCAN": -0.99, "PBEsol": -1.14, "RPBE": -0.88}, {"member": "Be", "r²SCAN": -0.85, "PBEsol": -0.97, "RPBE": -0.74}, {"member": "B", "r²SCAN": 0.06, "PBEsol": 0.09, "RPBE": -0.05}, {"member": "C", "r²SCAN": -0.56, "PBEsol": -0.55, "RPBE": -0.6}, {"member": "N", "r²SCAN": -0.62, "PBEsol": -0.64, "RPBE": -0.47}, {"member": "O", "r²SCAN": -0.25, "PBEsol": -0.21, "RPBE": -0.17}, {"member": "F", "r²SCAN": -0.75, "PBEsol": -0.84, "RPBE": -0.69}, {"member": "Na", "r²SCAN": -0.05, "PBEsol": -0.06, "RPBE": -0.02}, {"member": "Mg", "r²SCAN": -0.45, "PBEsol": -0.49, "RPBE": -0.41}, {"member": "Al", "r²SCAN": -0.99, "PBEsol": -1.1, "RPBE": -0.96}, {"member": "Si", "r²SCAN": -0.95, "PBEsol": -1.02, "RPBE": -0.82}, {"member": "P", "r²SCAN": -0.6, "PBEsol": -0.75, "RPBE": -0.5}, {"member": "S", "r²SCAN": -0.65, "PBEsol": -0.8, "RPBE": -0.64}, {"member": "Cl", "r²SCAN": -0.47, "PBEsol": -0.75, "RPBE": -0.4}, {"member": "Ar", "note": "For Ar in place of Cu, with one Cu vacancy, at the boundary: its highest hop along [001] moves 6 atoms at once, by 9.2 Å in all, in a cell only 8.8 Å wide, so its barrier may depend on that width.", "r²SCAN": 0.4, "PBEsol": 0.23, "RPBE": 0.38}, {"member": "Ca", "r²SCAN": 0.86, "PBEsol": 0.74, "RPBE": 0.74}, {"member": "Sc", "note": "For Sc in place of Cu, with one Cu vacancy, at the boundary: in this narrow cell it can travel through its periodic image, by a closed row of displaced atoms or by leaving a part of itself behind, which is no lone defect's route. Such forms, and the hops whose proposed paths do so, were set aside. ", "r²SCAN": -0.07, "PBEsol": -0.09, "RPBE": -0.08}, {"member": "Ti", "r²SCAN": -0.84, "PBEsol": -0.96, "RPBE": -0.77}, {"member": "V", "r²SCAN": -0.88, "PBEsol": -1.08, "RPBE": -0.82}, {"member": "Cr", "r²SCAN": -0.75, "PBEsol": -0.96, "RPBE": -0.72}, {"member": "Mn", "note": "For Mn in place of Cu, with one Cu vacancy, at the boundary: at its highest point along [001] the two sides have sheared by 0.4 Å, which one defect couldn't do to a wide boundary, so that barrier may depend on the cell's width.", "r²SCAN": -0.76, "PBEsol": -1.02, "RPBE": -0.78}, {"member": "Fe", "note": "For Fe in place of Cu, with one Cu vacancy, at the boundary: its highest hop along [001] moves 6 atoms at once, by 6.9 Å in all, in a cell only 8.8 Å wide, so its barrier may depend on that width.", "r²SCAN": -1.07, "PBEsol": -1.31, "RPBE": -1.06}, {"member": "Co", "r²SCAN": -1.14, "PBEsol": -1.39, "RPBE": -1.06}, {"member": "Ni", "note": "For Ni in place of Cu, with one Cu vacancy, at the boundary: its highest hop along [001] moves 6 atoms at once, by 7.0 Å in all, in a cell only 8.8 Å wide, so its barrier may depend on that width.", "r²SCAN": -1.33, "PBEsol": -1.46, "RPBE": -1.2}, {"member": "Cu's own atoms", "r²SCAN": -1.19, "PBEsol": -1.32, "RPBE": -1.08}, {"member": "Zn", "note": "For Zn in place of Cu, with one Cu vacancy, at the boundary: its highest hop along [001] moves 6 atoms at once, by 6.9 Å in all, in a cell only 8.8 Å wide, so its barrier may depend on that width.", "r²SCAN": -1.05, "PBEsol": -1.18, "RPBE": -0.94}, {"member": "Ga", "r²SCAN": -1.04, "PBEsol": -1.16, "RPBE": -0.94}, {"member": "Ge", "r²SCAN": -0.83, "PBEsol": -0.94, "RPBE": -0.72}, {"member": "As", "r²SCAN": -0.67, "PBEsol": -0.84, "RPBE": -0.61}, {"member": "Se", "note": "For Se in place of Cu, with one Cu vacancy, at the boundary: its highest hop along [001] moves 7 atoms at once, by 8.4 Å in all, in a cell only 8.8 Å wide, so its barrier may depend on that width.", "r²SCAN": -0.54, "PBEsol": -0.72, "RPBE": -0.52}, {"member": "Br", "note": "For Br in place of Cu, with one Cu vacancy, at the boundary: its highest hop along [001] moves 4 atoms at once, by 7.6 Å in all, in a cell only 8.8 Å wide, so its barrier may depend on that width. For Br as an interstitial, or on a site beside an interstitial Cu atom, at the boundary: in this narrow cell it can travel through its periodic image, by a closed row of displaced atoms or by leaving a part of itself behind, which is no lone defect's route. Such forms, and the hops whose proposed paths do so, were set aside. ", "r²SCAN": -0.17, "PBEsol": -0.42, "RPBE": -0.15}, {"member": "Y", "note": "For Y in place of Cu, with one Cu vacancy, at the boundary: in this narrow cell it can travel through its periodic image, by a closed row of displaced atoms or by leaving a part of itself behind, which is no lone defect's route. Such forms, and the hops whose proposed paths do so, were set aside. For Y in place of Cu, with one Cu vacancy, at the boundary: its highest hop along [001] moves 4 atoms at once, by 9.6 Å in all, in a cell only 8.8 Å wide, so its barrier may depend on that width.", "r²SCAN": 0.37, "PBEsol": 0.36, "RPBE": 0.32}, {"member": "Zr", "r²SCAN": 0.11, "PBEsol": 0.1, "RPBE": 0.05}, {"member": "Nb", "r²SCAN": -0.59, "PBEsol": -0.7, "RPBE": -0.65}, {"member": "Mo", "note": "For Mo as an interstitial, or on a site beside an interstitial Cu atom, at the boundary: at its highest point in either direction the two sides have sheared by 0.4 Å, which one defect couldn't do to a wide boundary, so that barrier may depend on the cell's width.", "r²SCAN": -0.88, "PBEsol": -1.12, "RPBE": -1.01}, {"member": "Ru", "r²SCAN": -1.32, "PBEsol": -1.49, "RPBE": -1.34}, {"member": "Rh", "note": "For Rh in place of Cu, with one Cu vacancy, at the boundary: its highest hop along [001] moves 7 atoms at once, by 7.6 Å in all, in a cell only 8.8 Å wide, so its barrier may depend on that width.", "r²SCAN": -1.27, "PBEsol": -1.4, "RPBE": -1.22}, {"member": "Pd", "note": "For Pd in place of Cu, with one Cu vacancy, at the boundary: at its highest point along [001] the two sides have sheared by 0.4 Å, which one defect couldn't do to a wide boundary, so that barrier may depend on the cell's width.", "r²SCAN": -0.86, "PBEsol": -1.02, "RPBE": -0.86}, {"member": "Ag", "r²SCAN": -0.58, "PBEsol": -0.66, "RPBE": -0.54}, {"member": "Cd", "note": "For Cd in place of Cu, with one Cu vacancy, at the boundary: its highest hop along [001] moves 4 atoms at once, by 7.5 Å in all, in a cell only 8.8 Å wide, so its barrier may depend on that width. For Cd as an interstitial, or on a site beside an interstitial Cu atom, at the boundary: in this narrow cell it can travel through its periodic image, by a closed row of displaced atoms or by leaving a part of itself behind, which is no lone defect's route. Such forms, and the hops whose proposed paths do so, were set aside. ", "r²SCAN": -0.38, "PBEsol": -0.51, "RPBE": -0.33}, {"member": "In", "note": "For In in place of Cu, with one Cu vacancy, at the boundary: its highest hop along [001] moves 4 atoms at once, by 7.2 Å in all, in a cell only 8.8 Å wide, so its barrier may depend on that width.", "r²SCAN": -0.31, "PBEsol": -0.39, "RPBE": -0.29}, {"member": "Sb", "note": "For Sb in place of Cu, with one Cu vacancy, at the boundary: in this narrow cell it can travel through its periodic image, by a closed row of displaced atoms or by leaving a part of itself behind, which is no lone defect's route. Such forms, and the hops whose proposed paths do so, were set aside. ", "r²SCAN": -0.48, "PBEsol": -0.49, "RPBE": -0.44}, {"member": "Te", "note": "For Te in place of Cu, with one Cu vacancy, at the boundary: its highest hop along [001] moves 4 atoms at once, by 7.3 Å in all, in a cell only 8.8 Å wide, so its barrier may depend on that width.", "r²SCAN": -0.32, "PBEsol": -0.43, "RPBE": -0.31}, {"member": "La", "note": "For La on a site, at the boundary: the host can rebuild around it into a structure that is 0.26 eV lower in r²SCAN, at the relaxations' settings. That was set aside, so its forms here are only metastable. For La in place of Cu, with one Cu vacancy, at the boundary: in this narrow cell it can travel through its periodic image, by a closed row of displaced atoms or by leaving a part of itself behind, which is no lone defect's route. Such forms, and the hops whose proposed paths do so, were set aside. For La in place of Cu, with one Cu vacancy, at the boundary: its highest hop along [001] moves 5 atoms at once, by 7.4 Å in all, in a cell only 8.8 Å wide, so its barrier may depend on that width.", "r²SCAN": 0.24, "PBEsol": 0.19, "RPBE": 0.12}, {"member": "Hf", "note": "For Hf in place of Cu, with one Cu vacancy, at the boundary: in this narrow cell it can travel through its periodic image, by a closed row of displaced atoms or by leaving a part of itself behind, which is no lone defect's route. Such forms, and the hops whose proposed paths do so, were set aside. ", "r²SCAN": 0.03, "PBEsol": 0.02, "RPBE": -0.02}, {"member": "Ta", "note": "For Ta in place of Cu, with one Cu vacancy, at the boundary: its highest hop along [001] moves 4 atoms at once, by 7.1 Å in all, in a cell only 8.8 Å wide, so its barrier may depend on that width.", "r²SCAN": -0.7, "PBEsol": -0.78, "RPBE": -0.78}, {"member": "W", "r²SCAN": -1.19, "PBEsol": -1.28, "RPBE": -1.25}, {"member": "Re", "r²SCAN": -1.44, "PBEsol": -1.57, "RPBE": -1.49}, {"member": "Ir", "note": "For Ir in place of Cu, with one Cu vacancy, at the boundary: its highest hop along [001] moves 7 atoms at once, by 7.8 Å in all, in a cell only 8.8 Å wide, so its barrier may depend on that width.", "r²SCAN": -1.48, "PBEsol": -1.58, "RPBE": -1.44}, {"member": "Pt", "r²SCAN": -1.04, "PBEsol": -1.15, "RPBE": -1.07}, {"member": "Au", "r²SCAN": -0.5, "PBEsol": -0.59, "RPBE": -0.51}, {"member": "Pb", "note": "For Pb in place of Cu, with one Cu vacancy, at the boundary: its highest hop along [001] moves 5 atoms at once, by 8.9 Å in all, in a cell only 8.8 Å wide, so its barrier may depend on that width.", "r²SCAN": 0.01, "PBEsol": 0.01, "RPBE": 0.05}, {"member": "Bi", "r²SCAN": 0.05, "PBEsol": 0.07, "RPBE": 0.06}], "agreement": {"margin": 0.05, "PBEsol against r²SCAN": {"on_each_member's_sign": {"agree": 50, "disagree": 0, "too_close_to_tell": 4}, "on_each_pair's_order": {"agree": 1311, "disagree": 9, "too_close_to_tell": 111}, "mean_difference": -0.107, "mean_absolute_difference_as_percent_of_the_mean_size": 16.6, "mean_absolute_difference_in_changes_between_members_as_percent_of_their_mean_size": 15.9}, "RPBE against r²SCAN": {"on_each_member's_sign": {"agree": 48, "disagree": 0, "too_close_to_tell": 6}, "on_each_pair's_order": {"agree": 1299, "disagree": 7, "too_close_to_tell": 125}, "mean_difference": 0.0207, "mean_absolute_difference_as_percent_of_the_mean_size": 8.8, "mean_absolute_difference_in_changes_between_members_as_percent_of_their_mean_size": 13.5}}}, {"quantity": "activation energy of that mover's dilute flux in the easiest direction less the perfect crystal's, in eV (with the segregation energy counted)", "methods_and_checks": [{"for": ["H", "Li", "Be", "B", "C", "N", "O", "F", "Na", "Mg", "Al", "Si", "P", "S", "Cl", "Ar", "Ca", "Sc", "Ti", "V", "Ni", "Zn", "Ga", "Ge", "As", "Se", "Br", "Y", "Zr", "Nb", "Mo", "Ru", "Rh", "Pd", "Ag", "Cd", "In", "Sb", "Te", "La", "Hf", "Ta", "W", "Re", "Ir", "Pt", "Au", "Pb", "Bi"], "about": "r²SCAN forms and saddles in the DFT code, from a learned potential's search, with the other methods as single points on those structures, scaled to their own lattices. They're at 0 K, with one defect in a small periodic cell. Each activation energy counts from the lowest state in its own cell, so a boundary that binds the mover can have a higher one than the crystal and still carry more. H, B, C, N and O were made to travel only as interstitials. This sort missed its lab check, of activation energies in metals. Differences between guests in one metal were off by 0.41 eV, or 148% of their measured size. Differences between metals' self-diffusion were off by 0.50 eV, or 54% of their measured size. Most guests' measurements are of the triple product, which includes segregation, and were compared with the route's top over the guest in the perfect crystal. The median of three of our higher-energy boundaries stood for a polycrystal. Each was taken in its easiest direction, though a real polycrystal needs the harder ones too."}, {"for": ["Cr", "Mn", "Fe", "Co"], "about": "r²SCAN forms and saddles in the DFT code, from a learned potential's search, with the other methods as single points on those structures, scaled to their own lattices. They're at 0 K, with one defect in a small periodic cell. Each activation energy counts from the lowest state in its own cell, so a boundary that binds the mover can have a higher one than the crystal and still carry more. H, B, C, N and O were made to travel only as interstitials. This sort missed its lab check, of activation energies in metals. Differences between guests in one metal were off by 0.41 eV, or 148% of their measured size. Differences between metals' self-diffusion were off by 0.50 eV, or 54% of their measured size. Most guests' measurements are of the triple product, which includes segregation, and were compared with the route's top over the guest in the perfect crystal. The median of three of our higher-energy boundaries stood for a polycrystal. Each was taken in its easiest direction, though a real polycrystal needs the harder ones too."}], "members": [{"member": "H", "r²SCAN": -0.46, "PBEsol": -0.44, "RPBE": -0.38}, {"member": "Li", "r²SCAN": -1.23, "PBEsol": -1.36, "RPBE": -1.1}, {"member": "Be", "r²SCAN": -1.35, "PBEsol": -1.5, "RPBE": -1.23}, {"member": "B", "r²SCAN": -1.55, "PBEsol": -1.59, "RPBE": -1.3}, {"member": "C", "r²SCAN": -1.38, "PBEsol": -1.42, "RPBE": -1.13}, {"member": "N", "r²SCAN": -1.39, "PBEsol": -1.39, "RPBE": -1.08}, {"member": "O", "r²SCAN": -1.39, "PBEsol": -1.39, "RPBE": -1.16}, {"member": "F", "r²SCAN": -1.87, "PBEsol": -1.9, "RPBE": -1.66}, {"member": "Na", "r²SCAN": -1.48, "PBEsol": -1.49, "RPBE": -1.37}, {"member": "Mg", "r²SCAN": -1.15, "PBEsol": -1.25, "RPBE": -1.01}, {"member": "Al", "r²SCAN": -1.15, "PBEsol": -1.3, "RPBE": -1.05}, {"member": "Si", "r²SCAN": -1.33, "PBEsol": -1.4, "RPBE": -1.17}, {"member": "P", "r²SCAN": -1.5, "PBEsol": -1.6, "RPBE": -1.3}, {"member": "S", "r²SCAN": -1.81, "PBEsol": -1.87, "RPBE": -1.61}, {"member": "Cl", "r²SCAN": -1.84, "PBEsol": -1.9, "RPBE": -1.6}, {"member": "Ar", "note": "For Ar in place of Cu, with one Cu vacancy, at the boundary: its highest hop along [001] moves 6 atoms at once, by 9.2 Å in all, in a cell only 8.8 Å wide, so its barrier may depend on that width.", "r²SCAN": -2.15, "PBEsol": -2.1, "RPBE": -1.96}, {"member": "Ca", "r²SCAN": -1.61, "PBEsol": -1.67, "RPBE": -1.44}, {"member": "Sc", "note": "For Sc in place of Cu, with one Cu vacancy, at the boundary: in this narrow cell it can travel through its periodic image, by a closed row of displaced atoms or by leaving a part of itself behind, which is no lone defect's route. Such forms, and the hops whose proposed paths do so, were set aside. ", "r²SCAN": -1.36, "PBEsol": -1.37, "RPBE": -1.12}, {"member": "Ti", "r²SCAN": -1.23, "PBEsol": -1.35, "RPBE": -1.06}, {"member": "V", "r²SCAN": -1.16, "PBEsol": -1.26, "RPBE": -0.99}, {"member": "Cr", "r²SCAN": -1.09, "PBEsol": -1.17, "RPBE": -0.94}, {"member": "Mn", "note": "For Mn in place of Cu, with one Cu vacancy, at the boundary: at its highest point along [001] the two sides have sheared by 0.4 Å, which one defect couldn't do to a wide boundary, so that barrier may depend on the cell's width.", "r²SCAN": -1.07, "PBEsol": -1.19, "RPBE": -0.96}, {"member": "Fe", "note": "For Fe in place of Cu, with one Cu vacancy, at the boundary: its highest hop along [001] moves 6 atoms at once, by 6.9 Å in all, in a cell only 8.8 Å wide, so its barrier may depend on that width.", "r²SCAN": -1.15, "PBEsol": -1.34, "RPBE": -1.08}, {"member": "Co", "r²SCAN": -1.14, "PBEsol": -1.38, "RPBE": -1.06}, {"member": "Ni", "note": "For Ni in place of Cu, with one Cu vacancy, at the boundary: its highest hop along [001] moves 6 atoms at once, by 7.0 Å in all, in a cell only 8.8 Å wide, so its barrier may depend on that width.", "r²SCAN": -1.33, "PBEsol": -1.45, "RPBE": -1.2}, {"member": "Zn", "note": "For Zn in place of Cu, with one Cu vacancy, at the boundary: its highest hop along [001] moves 6 atoms at once, by 6.9 Å in all, in a cell only 8.8 Å wide, so its barrier may depend on that width.", "r²SCAN": -1.22, "PBEsol": -1.35, "RPBE": -1.09}, {"member": "Ga", "r²SCAN": -1.23, "PBEsol": -1.38, "RPBE": -1.11}, {"member": "Ge", "r²SCAN": -1.25, "PBEsol": -1.34, "RPBE": -1.07}, {"member": "As", "r²SCAN": -1.37, "PBEsol": -1.48, "RPBE": -1.18}, {"member": "Se", "note": "For Se in place of Cu, with one Cu vacancy, at the boundary: its highest hop along [001] moves 7 atoms at once, by 8.4 Å in all, in a cell only 8.8 Å wide, so its barrier may depend on that width.", "r²SCAN": -1.49, "PBEsol": -1.58, "RPBE": -1.29}, {"member": "Br", "note": "For Br in place of Cu, with one Cu vacancy, at the boundary: its highest hop along [001] moves 4 atoms at once, by 7.6 Å in all, in a cell only 8.8 Å wide, so its barrier may depend on that width. For Br as an interstitial, or on a site beside an interstitial Cu atom, at the boundary: in this narrow cell it can travel through its periodic image, by a closed row of displaced atoms or by leaving a part of itself behind, which is no lone defect's route. Such forms, and the hops whose proposed paths do so, were set aside. ", "r²SCAN": -1.84, "PBEsol": -1.87, "RPBE": -1.59}, {"member": "Y", "note": "For Y in place of Cu, with one Cu vacancy, at the boundary: in this narrow cell it can travel through its periodic image, by a closed row of displaced atoms or by leaving a part of itself behind, which is no lone defect's route. Such forms, and the hops whose proposed paths do so, were set aside. For Y in place of Cu, with one Cu vacancy, at the boundary: its highest hop along [001] moves 4 atoms at once, by 9.6 Å in all, in a cell only 8.8 Å wide, so its barrier may depend on that width.", "r²SCAN": -2.18, "PBEsol": -2.14, "RPBE": -1.8}, {"member": "Zr", "r²SCAN": -1.39, "PBEsol": -1.4, "RPBE": -1.09}, {"member": "Nb", "r²SCAN": -1.3, "PBEsol": -1.42, "RPBE": -1.12}, {"member": "Mo", "note": "For Mo as an interstitial, or on a site beside an interstitial Cu atom, at the boundary: at its highest point in either direction the two sides have sheared by 0.4 Å, which one defect couldn't do to a wide boundary, so that barrier may depend on the cell's width.", "r²SCAN": -1.27, "PBEsol": -1.47, "RPBE": -1.22}, {"member": "Ru", "r²SCAN": -1.4, "PBEsol": -1.56, "RPBE": -1.31}, {"member": "Rh", "note": "For Rh in place of Cu, with one Cu vacancy, at the boundary: its highest hop along [001] moves 7 atoms at once, by 7.6 Å in all, in a cell only 8.8 Å wide, so its barrier may depend on that width.", "r²SCAN": -1.42, "PBEsol": -1.53, "RPBE": -1.27}, {"member": "Pd", "note": "For Pd in place of Cu, with one Cu vacancy, at the boundary: at its highest point along [001] the two sides have sheared by 0.4 Å, which one defect couldn't do to a wide boundary, so that barrier may depend on the cell's width.", "r²SCAN": -1.21, "PBEsol": -1.34, "RPBE": -1.11}, {"member": "Ag", "r²SCAN": -1.17, "PBEsol": -1.22, "RPBE": -1.03}, {"member": "Cd", "note": "For Cd in place of Cu, with one Cu vacancy, at the boundary: its highest hop along [001] moves 4 atoms at once, by 7.5 Å in all, in a cell only 8.8 Å wide, so its barrier may depend on that width. For Cd as an interstitial, or on a site beside an interstitial Cu atom, at the boundary: in this narrow cell it can travel through its periodic image, by a closed row of displaced atoms or by leaving a part of itself behind, which is no lone defect's route. Such forms, and the hops whose proposed paths do so, were set aside. ", "r²SCAN": -1.23, "PBEsol": -1.34, "RPBE": -1.09}, {"member": "In", "note": "For In in place of Cu, with one Cu vacancy, at the boundary: its highest hop along [001] moves 4 atoms at once, by 7.2 Å in all, in a cell only 8.8 Å wide, so its barrier may depend on that width.", "r²SCAN": -1.22, "PBEsol": -1.34, "RPBE": -1.09}, {"member": "Sb", "note": "For Sb in place of Cu, with one Cu vacancy, at the boundary: in this narrow cell it can travel through its periodic image, by a closed row of displaced atoms or by leaving a part of itself behind, which is no lone defect's route. Such forms, and the hops whose proposed paths do so, were set aside. ", "r²SCAN": -1.46, "PBEsol": -1.52, "RPBE": -1.27}, {"member": "Te", "note": "For Te in place of Cu, with one Cu vacancy, at the boundary: its highest hop along [001] moves 4 atoms at once, by 7.3 Å in all, in a cell only 8.8 Å wide, so its barrier may depend on that width.", "r²SCAN": -1.64, "PBEsol": -1.72, "RPBE": -1.42}, {"member": "La", "note": "For La on a site, at the boundary: the host can rebuild around it into a structure that is 0.26 eV lower in r²SCAN, at the relaxations' settings. That was set aside, so its forms here are only metastable. For La in place of Cu, with one Cu vacancy, at the boundary: in this narrow cell it can travel through its periodic image, by a closed row of displaced atoms or by leaving a part of itself behind, which is no lone defect's route. Such forms, and the hops whose proposed paths do so, were set aside. For La in place of Cu, with one Cu vacancy, at the boundary: its highest hop along [001] moves 5 atoms at once, by 7.4 Å in all, in a cell only 8.8 Å wide, so its barrier may depend on that width.", "r²SCAN": -3.1, "PBEsol": -3.17, "RPBE": -2.76}, {"member": "Hf", "note": "For Hf in place of Cu, with one Cu vacancy, at the boundary: in this narrow cell it can travel through its periodic image, by a closed row of displaced atoms or by leaving a part of itself behind, which is no lone defect's route. Such forms, and the hops whose proposed paths do so, were set aside. ", "r²SCAN": -1.19, "PBEsol": -1.24, "RPBE": -0.96}, {"member": "Ta", "note": "For Ta in place of Cu, with one Cu vacancy, at the boundary: its highest hop along [001] moves 4 atoms at once, by 7.1 Å in all, in a cell only 8.8 Å wide, so its barrier may depend on that width.", "r²SCAN": -1.25, "PBEsol": -1.35, "RPBE": -1.14}, {"member": "W", "r²SCAN": -1.51, "PBEsol": -1.62, "RPBE": -1.41}, {"member": "Re", "r²SCAN": -1.59, "PBEsol": -1.73, "RPBE": -1.49}, {"member": "Ir", "note": "For Ir in place of Cu, with one Cu vacancy, at the boundary: its highest hop along [001] moves 7 atoms at once, by 7.8 Å in all, in a cell only 8.8 Å wide, so its barrier may depend on that width.", "r²SCAN": -1.62, "PBEsol": -1.72, "RPBE": -1.45}, {"member": "Pt", "r²SCAN": -1.39, "PBEsol": -1.48, "RPBE": -1.28}, {"member": "Au", "r²SCAN": -1.11, "PBEsol": -1.17, "RPBE": -0.97}, {"member": "Pb", "note": "For Pb in place of Cu, with one Cu vacancy, at the boundary: its highest hop along [001] moves 5 atoms at once, by 8.9 Å in all, in a cell only 8.8 Å wide, so its barrier may depend on that width.", "r²SCAN": -1.58, "PBEsol": -1.61, "RPBE": -1.38}, {"member": "Bi", "r²SCAN": -1.76, "PBEsol": -1.79, "RPBE": -1.52}], "agreement": {"margin": 0.05, "PBEsol against r²SCAN": {"on_each_member's_sign": {"agree": 53, "disagree": 0}, "on_each_pair's_order": {"agree": 1080, "disagree": 8, "too_close_to_tell": 290}, "mean_difference": -0.083, "mean_absolute_difference_as_percent_of_the_mean_size": 6.1, "mean_absolute_difference_in_changes_between_members_as_percent_of_their_mean_size": 18.7}, "RPBE against r²SCAN": {"on_each_member's_sign": {"agree": 53, "disagree": 0}, "on_each_pair's_order": {"agree": 1072, "disagree": 11, "too_close_to_tell": 295}, "mean_difference": 0.172, "mean_absolute_difference_as_percent_of_the_mean_size": 12.0, "mean_absolute_difference_in_changes_between_members_as_percent_of_their_mean_size": 21.8}}}]}